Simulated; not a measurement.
{"material": "amorphous Ge₂₂S₇₈", "family": "chalcogenide glasses", "design": {"Ge": 22, "As": 0, "Sb": 0, "Si": 0, "Ga": 0, "chalcogens": {"S": 100}}, "nominal_atomic_percent": {"Ge": 22, "S": 78.0}, "method": "One small cell of this glass, which a learned potential quenched from the melt. r²SCAN-D3 in the DFT code relaxed the atoms without spin, in a cell whose volume the potential had set, and HSE06 was run on the result. A gap lies between a cell's highest filled and lowest empty levels at Γ. The gap without tail states leaves about four orbitals per hundred atoms out of each band. The formation energy is from the elements' crystals, with no correction. The quench is many orders of magnitude faster than any real melt's, and the glass has no hydrogen or pores, so a deposited film may be denser or lighter. This composition may crystallise or unmix when it is really melted. In tests r²SCAN-D3 lowered the potential's resting cells by 20 to 75 meV/atom, so the potential's structures are approximate.", "check_against_measurements": "None of these values has been checked against measurements.", "atoms_in_the_cell": {"Ge": 17, "S": 62}, "shows_crystalline_order": false, "formation_energy_ev_per_atom": -0.165, "r2scan_gap_ev": 2.165, "r2scan_gap_without_tail_states_ev": 2.503, "hse06_gap_ev": 2.963, "hse06_gap_without_tail_states_ev": 3.274, "relaxation": {"converged": true, "steps": 10, "energy_change_ev": -1.245, "largest_force_left_ev_per_angstrom": 0.045}, "structure_from_the_learned_potential": {"cubic_cell_side_angstrom": 13.342, "positions_angstrom": {"Ge": [[0.155, 1.816, 2.613], [9.038, 12.038, 3.998], [4.132, 9.335, 2.591], [8.39, 9.558, 5.248], [3.821, 4.99, 6.445], [10.597, 7.249, 6.02], [6.413, 12.108, 6.164], [12.719, 8.717, 8.146], [12.047, 1.348, 13.067], [11.854, 7.437, 0.377], [12.523, 5.378, 8.067], [9.002, 0.312, 0.881], [1.591, 8.721, 0.6], [11.303, 3.815, 10.836], [5.261, 6.731, 8.85], [2.047, 3.108, 4.426], [8.334, 5.413, 11.805]], "S": [[2.462, 7.871, 2.479], [10.269, 2.786, 9.096], [11.906, 5.847, 10.149], [2.018, 2.976, 2.19], [0.112, 5.918, 13.188], [7.885, 0.166, 5.197], [5.143, 3.381, 5.595], [0.679, 6.977, 7.652], [7.348, 12.166, 0.527], [3.718, 1.902, 5.328], [11.808, 2.205, 7.868], [4.425, 9.783, 4.768], [7.684, 10.409, 3.289], [4.006, 12.732, 8.533], [2.054, 5.221, 5.109], [2.873, 10.397, 13.135], [10.948, 5.125, 6.513], [10.534, 8.409, 7.914], [12.299, 6.344, 3.408], [8.183, 2.328, 1.474], [0.164, 3.343, 8.11], [11.728, 2.619, 1.539], [5.888, 13.339, 7.976], [5.244, 7.314, 0.125], [12.823, 9.369, 0.957], [5.939, 5.482, 0.73], [10.336, 7.986, 12.115], [3.789, 10.726, 8.197], [0.171, 13.008, 0.131], [10.153, 0.432, 12.307], [5.166, 1.308, 0.593], [0.069, 2.127, 4.809], [7.347, 7.425, 9.333], [4.629, 11.837, 4.781], [4.924, 4.601, 9.463], [8.552, 7.354, 5.138], [6.342, 4.499, 12.336], [0.265, 10.272, 6.796], [12.672, 9.279, 10.325], [0.334, 12.387, 10.439], [6.352, 1.71, 2.207], [7.114, 10.13, 6.979], [4.912, 6.92, 6.636], [5.997, 8.547, 1.579], [13.036, 2.574, 11.489], [1.57, 7.116, 12.36], [0.576, 12.971, 8.495], [10.381, 12.917, 2.479], [6.226, 0.063, 12.674], [8.538, 7.372, 12.886], [9.916, 4.039, 12.57], [3.615, 11.236, 1.539], [0.441, 12.986, 2.165], [12.12, 8.041, 4.548], [1.01, 10.437, 10.53], [3.797, 8.006, 10.002], [8.355, 5.638, 9.549], [4.759, 9.809, 9.759], [3.119, 4.328, 8.479], [10.269, 10.779, 5.378], [10.766, 6.4, 2.049], [12.552, 11.933, 7.415]]}}, "structure_relaxed_by_dft": {"cubic_cell_side_angstrom": 13.342, "positions_angstrom": {"Ge": [[0.393, 1.713, 2.642], [8.967, 11.921, 3.76], [4.105, 9.258, 2.778], [8.387, 9.517, 5.164], [3.953, 4.902, 6.602], [10.672, 7.291, 6.034], [6.454, 12.154, 6.013], [12.859, 8.839, 8.089], [12.194, 1.393, 13.082], [11.666, 7.567, 0.419], [12.558, 5.39, 7.993], [8.979, 0.182, 0.649], [1.514, 8.682, 0.757], [11.332, 3.83, 10.782], [5.012, 6.802, 9.203], [2.298, 3.01, 4.421], [8.315, 5.488, 11.872]], "S": [[2.284, 7.967, 2.718], [10.158, 2.746, 9.228], [11.985, 5.825, 10.093], [2.257, 2.87, 2.193], [13.225, 6.01, 13.327], [7.883, 0.154, 4.908], [5.342, 3.398, 5.702], [0.707, 7.0, 7.595], [7.373, 12.094, 13.31], [3.91, 1.921, 5.553], [11.608, 2.268, 7.755], [4.266, 9.772, 4.974], [7.536, 10.278, 3.24], [4.216, 12.83, 8.435], [2.299, 5.116, 5.119], [2.934, 10.272, 0.014], [10.9, 5.157, 6.528], [10.664, 8.584, 7.844], [12.108, 6.284, 3.326], [7.973, 2.056, 1.426], [13.335, 3.27, 8.123], [11.921, 2.544, 1.63], [6.14, 0.072, 7.845], [4.791, 6.972, 0.399], [12.759, 9.416, 0.999], [5.703, 5.154, 0.857], [10.126, 8.234, 12.247], [4.055, 10.856, 8.283], [0.584, 13.312, 0.041], [10.323, 0.505, 12.248], [5.024, 1.085, 0.285], [0.363, 1.96, 4.842], [7.047, 7.571, 9.775], [4.497, 11.808, 4.896], [4.532, 4.706, 9.86], [8.579, 7.326, 5.26], [6.38, 4.467, 12.395], [0.469, 10.258, 6.629], [12.763, 9.518, 10.234], [0.404, 12.621, 10.174], [6.202, 1.142, 1.956], [7.165, 10.225, 6.874], [4.962, 6.83, 6.948], [5.784, 8.379, 1.496], [13.087, 2.647, 11.482], [1.416, 7.108, 12.503], [0.914, 13.054, 8.22], [10.303, 12.533, 2.14], [6.315, 0.131, 12.246], [8.434, 7.395, 13.052], [9.995, 4.159, 12.515], [3.562, 11.166, 1.76], [0.481, 12.918, 2.061], [12.192, 7.943, 4.509], [1.049, 10.706, 10.53], [3.587, 8.305, 10.131], [8.241, 5.89, 9.659], [4.759, 9.964, 10.109], [3.015, 4.261, 8.521], [10.256, 10.751, 5.143], [10.503, 6.574, 2.055], [12.916, 12.059, 7.034]]}}, "run_times": ["a learned potential's quench at 0.5 K/ps in LAMMPS, 4 melts to a run, 4 runs (400 atoms): 5,302 to 5,501 s each on 4 vCPUs (AMD EPYC).", "a learned potential's quench of 6 small cells in LAMMPS (81 atoms): 240 s on 4 vCPUs (AMD EPYC).", "r²SCAN-D3 relaxation, 6 runs (79 to 81 atoms): 55 to 340 s each on 16 vCPUs (AMD EPYC, Intel Xeon).", "r²SCAN-D3 single point, 6 runs (79 to 81 atoms): 6 to 8 s each on 16 vCPUs (AMD EPYC).", "HSE06 single point, 6 runs (79 to 81 atoms): 17 to 58 s each on 16 vCPUs (AMD EPYC, Intel Xeon)."]}